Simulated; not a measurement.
{"property": "local vibrational modes of a defect", "host": "4H-SiC", "formula": "SiC", "defect": "P on a site of C paired with an interstitial C", "symbol": "P_C–C_i", "charge": "-1", "space_group_of_the_host": "P6_3mc", "series": ["Local modes of an interstitial C paired with another defect, in 4H-SiC", "Local modes of P_C–C_i in 4H-SiC, by charge", "Local modes of P_C–C_i(-1) across hosts"], "method": "Every value is calculated by DFT, and not measured, in the plane-wave PAW program VASP 6.6.1, and is in the meta-GGA r²SCAN unless it's under another method's name. The cell has 96 sites, on the lattice of r²SCAN in our DFT code, with one mean-value k-point, a cutoff of 500 eV and the PAW files C_GW_new, P_GW and Si. Its charge has a uniform background, and its forces no correction for that. Each run began with a rough one in PBEsol, from neutral atoms, whose mismatch in charge can set off a BRMIX warning there. The form and spin that it starts from were the lowest at this charge in HSE06, in a search of many sites, shapes and spins in our DFT code, on an earlier build, and in further relaxations that bettered it, in which this charge is stable for some Fermi levels. That leaves out states whose carrier spreads into the host's bands. Such a search misses a lower form in about 4% of cases. r²SCAN relaxed that start, and moved the light atom (C#1) by ±0.02 Å along three axes. The other force constants began as the perfect supercell's in r²SCAN, with guessed springs for new bonds. Those that a local mode needs were then calculated, by further moves along it, until at least 95% of it lay along calculated moves. That analysis is by our own code. To compare methods, the screened hybrid HSE06 and the GGAs PBEsol and RPBE were each set to relax the defect in that cell, and to move it there along the highest of those modes, up to three (only the highest of a degenerate set), allowing for a small change in their shape. All keep that one lattice. Each method's own would change its values. There is no dispersion term, spin–orbit coupling, temperature or zero-point expansion of the lattice.", "lab_check": "For modes of heavier atoms, r²SCAN passed a check against 45 measured lines in semiconductors, with none in an oxide. It found no mode for one. Its harmonic values of the rest were 2.0% off on average and 9% at worst, and its changes between defects in one host were 8% off, with the right sign in 269 of the 270 that were over 3%. HSE06 was about 2% off, and PBEsol and RPBE 3 to 4% too low. Over both H and heavier atoms, 45 isotope shifts were 4.6% off. Most of the measured lines were read in abstracts, reviews and tables, and no mode in a gap of the host's bands was among them.", "known_error": "In 95 defects in oxides, nitrides and other crystals with wide gaps, a cell of about twice this size changed local modes by 0.5% on average and 2.6% at most, but for one that relaxed otherwise. A 2×2×2 k-mesh changed those of about 120 defects by 0.2% on average and 3% at most. Harder PAW files at 950 eV changed 115 defects' modes by 0.5% on average and 7% at most. Moving every atom changed three defects' by at most 0.2%. A mode near a band's edge can count as local in one cell and not in another, and one can be missed if it's weakly localised, above all in a gap, or if it lies mostly on a displaced neighbour. Under 1,000 cm⁻¹ HSE06's values, which come from its forces, are now and then rough. ", "definitions": "A local mode here lies outside the perfect crystal's phonon bands (over 1% above their top, or in a gap and 2.5% clear of them), and has at least 30% of its kinetic energy on the light atoms and their neighbours. The defect's other atoms may have modes of their own, which are given apart, and only where they were calculated and lie over 2% above the bands. The point group is that of the atoms within about 3 Å of the defect, to 0.05 Å. Modes that it makes degenerate are given as one, at their mean, since the cell's shape and its k-points can split them, and can lower the point group too. Wavenumbers are harmonic unless they're called anharmonic, and are for each element's commonest isotope. Whether a mode shows in infrared absorption or Raman scattering isn't calculated. A light atom's force constants and own wavenumbers are with every other atom held, along its three principal axes, and aren't lines of a spectrum. Its quartiles are those of the wavenumbers among which its kinetic energy along that axis is shared once all atoms move. Inside the host's bands these are rough, since they rest mostly on the perfect crystal's force constants, and are no sharp lines. A small v is a vacancy.", "notes": ["The two parts aren't bonded to each other, but lie on opposite sides of one Si."], "structure_in_r²SCAN": {"shape": "One P lies on a 4-fold site of C, with 4 Si at 2.15 to 2.31 Å. One C lies 0.91 Å from a 4-fold site of C, with 1 C at 1.45 Å and 3 Si at 1.70 to 2.00 Å. Those two atoms are 4.12 Å apart. Of the host's other atoms, these have drawn apart: Si–C from 1.89 to 2.88 Å.", "point_group": "C1", "atoms_Å": {"C#1": "0.000 0.000 0.000", "C#2": "0.956 0.343 -1.035", "Si#3": "-1.411 -0.942 -0.003", "Si#4": "0.378 0.073 1.782", "Si#5": "0.516 1.922 -0.167", "P#6": "0.469 0.110 4.093", "C#7": "-1.287 -0.900 1.880"}, "largest_force_left_eV/Å": 0.003}, "electrons_in_r²SCAN": {"net_spin_μB": 0, "least_gap_within_one_spin_at_the_k_point_eV": 1.49, "energies_of_other_net_spins_above_it_unrelaxed_eV": {"2 μB": 1.56}}, "top_of_the_host's_phonon_bands_in_r²SCAN": "956 cm⁻¹, from the force constants of a perfect cell of 160 sites. Those lack the long-range field of the longest longitudinal optical waves, which may lie higher, or in a gap. Without that field a gap among the optical bands can also close, and a mode in it then isn't listed.", "local_modes": [{"r²SCAN_wavenumber_cm⁻¹": 1403, "degeneracy": 1, "lies": "47% above the host's phonon bands", "shares_of_its_kinetic_energy": {"C#1": 0.64, "C#2": 0.31, "Si#3": 0.04}, "moves_for_a_longest_of_1": {"C#1": "-0.77 -0.42 0.48", "C#2": "0.37 0.08 -0.58", "Si#3": "0.13 0.09 0.01", "Si#5": "0.00 0.05 0.02", "C#7": "0.05 0.04 -0.08"}, "changes_of_bonds_with_those_moves": {"C#1–C#2": 1.63, "C#1–Si#3": -1.03, "C#1–Si#4": -0.3, "C#1–Si#5": 0.69}, "direction_of_C#1's_move": "62° from the c axis", "isotopes_in_r²SCAN": [{"change": "¹³C in place of ¹²C at C#1", "wavenumber_cm⁻¹": 1369, "shift_cm⁻¹": -34.7}, {"change": "¹³C in place of ¹²C at C#2", "wavenumber_cm⁻¹": 1387, "shift_cm⁻¹": -16.2}], "by_method_cm⁻¹": {"r²SCAN": 1403, "HSE06": 1430, "PBEsol": 1398, "RPBE": 1391}, "methods'_range_as_%_of_their_mean": 2.7}, {"r²SCAN_wavenumber_cm⁻¹": 1038, "degeneracy": 1, "lies": "9% above the host's phonon bands", "shares_of_its_kinetic_energy": {"C#1": 0.41, "C#2": 0.34, "Si#3": 0.1}, "moves_for_a_longest_of_1": {"C#1": "0.63 0.48 0.61", "C#2": "-0.12 0.12 -0.90", "Si#3": "-0.26 -0.18 -0.02", "Si#4": "-0.04 -0.01 -0.10", "Si#5": "0.01 0.02 0.04", "C#7": "-0.06 0.03 0.09"}, "changes_of_bonds_with_those_moves": {"C#1–C#2": 0.5, "C#1–Si#3": 1.11, "C#1–Si#4": -0.85, "C#1–Si#5": -0.55}, "direction_of_C#1's_move": "52° from the c axis", "isotopes_in_r²SCAN": [{"change": "¹³C in place of ¹²C at C#1", "wavenumber_cm⁻¹": 1022, "shift_cm⁻¹": -15.4}, {"change": "¹³C in place of ¹²C at C#2", "wavenumber_cm⁻¹": 1025, "shift_cm⁻¹": -12.8}], "by_method_cm⁻¹": {"r²SCAN": 1038, "HSE06": 1046, "PBEsol": 1006, "RPBE": 1014}, "methods'_range_as_%_of_their_mean": 3.9}, {"r²SCAN_wavenumber_cm⁻¹": 681, "degeneracy": 1, "lies": "in the gap between the host's phonon bands, from 627 to 740 cm⁻¹", "motion": "It's mostly a motion of other atoms, with under a tenth of its kinetic energy on C#1.", "shares_of_its_kinetic_energy": {"C#7": 0.27, "C#2": 0.2, "Si#3": 0.17, "Si#4": 0.08, "C#1": 0.06}, "moves_for_a_longest_of_1": {"C#1": "-0.02 0.16 -0.43", "C#2": "0.68 0.51 -0.17", "Si#3": "-0.30 -0.18 0.37", "Si#4": "0.14 0.08 0.32", "Si#5": "-0.01 -0.04 -0.05", "P#6": "0.05 0.03 0.00", "C#7": "-0.60 -0.35 -0.72"}, "changes_of_bonds_with_those_moves": {"C#1–C#2": 0.36, "C#1–Si#3": 0.42, "C#1–Si#4": 0.76, "C#1–Si#5": -0.22}, "isotopes_in_r²SCAN": [{"change": "¹³C in place of ¹²C at C#1", "wavenumber_cm⁻¹": 680, "shift_cm⁻¹": -1.4}], "by_method_cm⁻¹": {"r²SCAN": 681, "HSE06": 689, "PBEsol": 669, "RPBE": 672}, "methods'_range_as_%_of_their_mean": 2.9}], "modes_above_the_bands_on_the_defect's_other_atoms": [{"r²SCAN_wavenumber_cm⁻¹": 985, "atom_with_the_largest_share": "C (70%), 2.4 Å from the nearest light atom, with Si at 1.80 Å, Si at 1.80 Å, Si at 1.89 Å and Si at 1.93 Å"}], "light_atoms_in_r²SCAN": [{"atom": "C#1", "neighbours_Å": {"C#2": 1.45, "Si#3": 1.696, "Si#4": 1.823, "Si#5": 1.997}, "principal_axes": [{"axis": "-0.80 -0.46 0.39", "force_constant_eV/Å²": 62.7, "own_wavenumber_cm⁻¹": 1192, "quartiles_cm⁻¹": [840, 1400, 1400]}, {"axis": "0.31 0.24 0.92", "force_constant_eV/Å²": 32.8, "own_wavenumber_cm⁻¹": 862, "quartiles_cm⁻¹": [680, 960, 1040]}, {"axis": "-0.51 0.86 -0.05", "force_constant_eV/Å²": 6.09, "own_wavenumber_cm⁻¹": 371, "quartiles_cm⁻¹": [210, 260, 420]}]}], "bonds_by_method_Å": {"C#1–C#2": {"r²SCAN": 1.45, "HSE06": 1.446, "PBEsol": 1.44, "RPBE": 1.448}}, "host_crystal": {"primitive_cell_Å": ["3.0779 0.0000 0.0000", "-1.5390 2.6655 0.0000", "0.0000 0.0000 10.0772"], "supercell_matrices": {"96 sites": [[4, 2, 0], [-2, 2, 0], [1, 2, 1]]}}, "run_times": ["r²SCAN relaxation, force constants and local modes, in VASP, in the small cell (97 atoms): 2,716 s on 16 vCPUs (AMD EPYC).", "HSE06 relaxation and displacements, in VASP, in the small cell (97 atoms): 1,452 s on 32 vCPUs (AMD EPYC).", "PBEsol relaxation and displacements, in VASP, in the small cell (97 atoms): 268 s on 16 vCPUs (AMD EPYC).", "RPBE relaxation and displacements, in VASP, in the small cell (97 atoms): 328 s on 16 vCPUs (Intel Xeon).", "r²SCAN single point at another spin, in VASP, in the small cell (97 atoms): 102 s on 16 vCPUs (AMD EPYC)."]}